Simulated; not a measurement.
{"series": "Core-level shifts of Si in germanium", "what_changes": "its site, its partner and the charge", "about": "These values are gathered from the members' own records, and the series may have further members that aren't given here. A pair of members is compared in the methods that have both. The methods disagree on it if two put it in opposite orders, each by more than any stated margin, and it's otherwise too close to tell if one is within that margin. Signs are counted likewise. A percentage is null where the mean size is within the margin. Agreement between methods doesn't show that they're right.", "quantities": [{"quantity": "its Si 2p shift, against the line of Si_Ge(0) in the same crystal, in eV", "methods_and_checks": ["Each is a ΔSCF shift in VASP, with a whole core hole, on r²SCAN's structure in a cell of 216 sites, and is positive for a higher binding energy. A small v is a vacancy. This method missed its lab check: r²SCAN's shifts of hosts' atoms were a mean 56% off those measured for the same bonds at surfaces, at interfaces and in films, mostly too large at charged defects and too small at neutral ones, and its shifts of guests were 89% off. That of Si–H in silicon had the wrong sign, and no metal's line was checked. In our tests on a few gas molecules, the frozen core of this PAW file for Si made Si 2p shifts about 10% larger than all-electron ΔSCF's in PySCF with bonds to F or Cl, and about 20% with bonds to O. With one k-point, atoms that should be alike beside a deep defect in silicon can differ in their places and shifts, and the most shifted of them is the one given. This host's narrow gap probably gives it the same error."], "members": [{"member": "As_Ge–Si_Ge(+1)", "note": "The Si has 3 Ge at 2.41 Å and 1 As at 2.43 Å.", "r²SCAN": 0.59, "HSE06": 0.61, "PBEsol": 0.53}, {"member": "B_Ge–Si_Ge(-1)", "note": "The Si has 1 B at 2.08 Å and 3 Ge at 2.44 Å.", "r²SCAN": -0.22, "HSE06": -0.22, "PBEsol": -0.2}, {"member": "Bi_Ge–Si_Ge(+1)", "note": "The Si has 3 Ge at 2.39 Å and 1 Bi at 2.64 Å.", "r²SCAN": 0.34, "HSE06": 0.36, "PBEsol": 0.31}, {"member": "C_Ge–Si_Ge(0)", "note": "The Si has 1 C at 1.98 Å and 3 Ge at 2.46 Å.", "r²SCAN": 0.51, "HSE06": 0.53, "PBEsol": 0.46}, {"member": "Ga_Ge–Si_Ge(-1)", "note": "The Si has 1 Ga at 2.38 Å and 3 Ge at 2.40 Å.", "r²SCAN": -0.57, "HSE06": -0.59, "PBEsol": -0.51}, {"member": "In_Ge–Si_Ge(-1)", "note": "The Si has 3 Ge at 2.39 Å and 1 In at 2.52 Å.", "r²SCAN": -0.69, "HSE06": -0.7}, {"member": "N_Ge–Si_Ge(+1)", "note": "The Si has 1 N at 1.91 Å and 3 Ge at 2.47 Å. With the hole the lowest empty level lies only 0.07 eV in r²SCAN above the highest filled one, at this k-point. So some charge may have fallen towards that hole, or another final state may lie close by, and this shift is less sure.", "r²SCAN": 1.04, "HSE06": 1.08}, {"member": "N_Ge–Si_Ge(-1)", "note": "The Si has 1 N at 1.77 Å and 3 Ge at 2.40 to 2.50 Å.", "r²SCAN": 0.47, "HSE06": 0.49, "PBEsol": 0.39}, {"member": "P_Ge–Si_Ge(+1)", "note": "The Si has 1 P at 2.35 Å and 3 Ge at 2.42 Å.", "r²SCAN": 0.66, "HSE06": 0.69, "PBEsol": 0.6}, {"member": "Sb_Ge–Si_Ge(+1)", "note": "The Si has 3 Ge at 2.40 Å and 1 Sb at 2.58 Å.", "r²SCAN": 0.43, "HSE06": 0.44, "PBEsol": 0.39}, {"member": "Si_Ge–F_i(+1)", "note": "The Si has 1 F at 1.69 Å and 3 Ge at 2.38 Å.", "r²SCAN": 1.25, "HSE06": 1.29, "PBEsol": 1.09}, {"member": "Si_Ge–F_i(-1)", "note": "The Si has 1 F at 1.79 Å and 4 Ge at 2.41 to 2.54 Å.", "HSE06": 0.17}, {"member": "Si_Ge–H_i(-1)", "note": "The Si has 1 H at 1.57 Å and 4 Ge at 2.39 to 2.66 Å.", "r²SCAN": -0.45, "HSE06": -0.44, "PBEsol": -0.43}, {"member": "Si_Ge–Li_i(+1)", "note": "The Si has 4 Ge at 2.41 to 2.45 Å and 1 Li at 2.86 Å.", "r²SCAN": 0.29, "HSE06": 0.3, "PBEsol": 0.27}, {"member": "Si_Ge–O_i(0)", "note": "The Si has 1 O at 1.61 Å and 3 Ge at 2.37 to 2.39 Å.", "r²SCAN": 0.38, "HSE06": 0.36, "PBEsol": 0.32}, {"member": "Si_Ge–Si_Ge(0)", "note": "The Si has 1 Si at 2.37 Å and 3 Ge at 2.41 Å.", "r²SCAN": -0.01, "HSE06": -0.01, "PBEsol": -0.01}, {"member": "Si_Ge–Sn_Ge(0)", "note": "The Si has 3 Ge at 2.39 Å and 1 Sn at 2.55 Å.", "r²SCAN": -0.15, "HSE06": -0.15, "PBEsol": -0.13}]}]}